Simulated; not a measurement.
{"series": "Wet etching by OH⁻, with 6 further water molecules: Si–SiH₃, with H or SiH₃ on the centre", "what_changes": "the number of SiH₃ groups on the centre", "about": "These values are gathered from the members' own records, and the series may have further members that aren't given here. A pair of members is compared in the methods that have both. The methods disagree on it if two put it in opposite orders, each by more than any stated margin, and it's otherwise too close to tell if one is within that margin. Signs are counted likewise. A percentage is null where the mean size is within the margin. Agreement between methods doesn't show that they're right.", "quantities": [{"quantity": "the free-energy barrier at 25 °C, in kJ/mol, as the largest rise from the separate reactants, their complex or an intermediate", "methods_and_checks": ["Each cluster is a free molecule, whose name gives the bond that breaks after a dash, or as atoms 1 and 2 of its SMILES, and one step's rate isn't a film's etch rate. The functionals' values are def2-TZVPD single points by PySCF 2.15.1, in SMD water unless another continuum is named, on B3LYP-D4's structures, which a learned potential proposed, and with B3LYP-D4's vibrations. Any CCSD(T) is Psi4 1.11's DLPNO, with MP2's correction to the basis limit and ωB97M-V's solvation. The separate reactants are the cluster alone, and the etchant with its waters, each at 1 mol/L but for water, which is pure. Every method's barrier is along the path whose top is the lowest found by ωB97M-V, though it may start from a minimum beside that path, and every method's highest free energy is on that same path, which needn't be the lowest by the other methods. These calculations missed their check against measurements. ωB97M-V's barriers are 13 kJ/mol (17%) off on average for molecules in water, and order 49 of 53 clearly different pairs rightly, but its differences are about as far off as the measured ones are large. Against films' etch rates it's 27 kJ/mol (30%) off for Si, Ge and their compounds, and 44 (54%) too low for metals' oxides. It orders only 24 of 35 clear pairs of films rightly, and wrongly makes nitride faster than silica in dilute HF, and Ge slower than Si in H₂O₂.", "Water's own path also runs in such a bath, so a barrier above water's doesn't mean that this etchant slows the step."], "members": [{"member": "SiH₃–SiH₃", "note": "Associative.", "ωB97M-V": 55.1, "PBE0-D3(BJ)": 54.4, "r²SCAN-D4": 56.9, "LC-ωPBE-D3(BJ)": 68.4, "CCSD(T)": 63.3, "ωB97M-V in C-PCM": 47.7}, {"member": "SiH₂(SiH₃)–SiH₃", "note": "Associative.", "ωB97M-V": 62.3, "PBE0-D3(BJ)": 64.5, "r²SCAN-D4": 65.9, "LC-ωPBE-D3(BJ)": 82.9, "ωB97M-V in C-PCM": 58.6}, {"member": "SiH(SiH₃)₂–SiH₃", "note": "Associative.", "ωB97M-V": 66.4, "PBE0-D3(BJ)": 69.4, "r²SCAN-D4": 72.4, "LC-ωPBE-D3(BJ)": 87.0, "ωB97M-V in C-PCM": 63.9}], "agreement": {"margin": 4.0, "all methods": {"on_each_member's_sign": {"agree": 3, "disagree": 0}, "on_each_pair's_order": {"agree": 3, "disagree": 0}}, "PBE0-D3(BJ) against ωB97M-V": {"on_each_member's_sign": {"agree": 3, "disagree": 0}, "on_each_pair's_order": {"agree": 3, "disagree": 0}, "mean_difference": 1.5, "mean_absolute_difference_as_percent_of_the_mean_size": 3.2, "mean_absolute_difference_in_changes_between_members_as_percent_of_their_mean_size": 32.7}, "r²SCAN-D4 against ωB97M-V": {"on_each_member's_sign": {"agree": 3, "disagree": 0}, "on_each_pair's_order": {"agree": 3, "disagree": 0}, "mean_difference": 3.8, "mean_absolute_difference_as_percent_of_the_mean_size": 6.2, "mean_absolute_difference_in_changes_between_members_as_percent_of_their_mean_size": 37.2}, "LC-ωPBE-D3(BJ) against ωB97M-V": {"on_each_member's_sign": {"agree": 3, "disagree": 0}, "on_each_pair's_order": {"agree": 3, "disagree": 0}, "mean_difference": 18.2, "mean_absolute_difference_as_percent_of_the_mean_size": 29.7, "mean_absolute_difference_in_changes_between_members_as_percent_of_their_mean_size": 64.6}, "ωB97M-V in C-PCM against ωB97M-V": {"on_each_member's_sign": {"agree": 3, "disagree": 0}, "on_each_pair's_order": {"agree": 3, "disagree": 0}, "mean_difference": -4.53, "mean_absolute_difference_as_percent_of_the_mean_size": 7.4, "mean_absolute_difference_in_changes_between_members_as_percent_of_their_mean_size": 43.4}}}, {"quantity": "the path's highest free energy above the separate reactants at 25 °C, in kJ/mol", "methods_and_checks": ["Each cluster is a free molecule, whose name gives the bond that breaks after a dash, or as atoms 1 and 2 of its SMILES, and one step's rate isn't a film's etch rate. The functionals' values are def2-TZVPD single points by PySCF 2.15.1, in SMD water unless another continuum is named, on B3LYP-D4's structures, which a learned potential proposed, and with B3LYP-D4's vibrations. Any CCSD(T) is Psi4 1.11's DLPNO, with MP2's correction to the basis limit and ωB97M-V's solvation. The separate reactants are the cluster alone, and the etchant with its waters, each at 1 mol/L but for water, which is pure. Every method's barrier is along the path whose top is the lowest found by ωB97M-V, though it may start from a minimum beside that path, and every method's highest free energy is on that same path, which needn't be the lowest by the other methods. These calculations missed their check against measurements. ωB97M-V's barriers are 13 kJ/mol (17%) off on average for molecules in water, and order 49 of 53 clearly different pairs rightly, but its differences are about as far off as the measured ones are large. Against films' etch rates it's 27 kJ/mol (30%) off for Si, Ge and their compounds, and 44 (54%) too low for metals' oxides. It orders only 24 of 35 clear pairs of films rightly, and wrongly makes nitride faster than silica in dilute HF, and Ge slower than Si in H₂O₂.", "Water's own path also runs in such a bath, so a barrier above water's doesn't mean that this etchant slows the step."], "members": [{"member": "SiH₃–SiH₃", "ωB97M-V": 55.1, "PBE0-D3(BJ)": 54.4, "r²SCAN-D4": 56.9, "LC-ωPBE-D3(BJ)": 68.4, "CCSD(T)": 63.3, "ωB97M-V in C-PCM": 47.7}, {"member": "SiH₂(SiH₃)–SiH₃", "ωB97M-V": 62.3, "PBE0-D3(BJ)": 64.5, "r²SCAN-D4": 65.9, "LC-ωPBE-D3(BJ)": 82.9, "ωB97M-V in C-PCM": 58.6}, {"member": "SiH(SiH₃)₂–SiH₃", "ωB97M-V": 66.4, "PBE0-D3(BJ)": 69.4, "r²SCAN-D4": 72.4, "LC-ωPBE-D3(BJ)": 87.0, "ωB97M-V in C-PCM": 63.9}], "agreement": {"margin": 4.0, "all methods": {"on_each_member's_sign": {"agree": 3, "disagree": 0}, "on_each_pair's_order": {"agree": 3, "disagree": 0}}, "PBE0-D3(BJ) against ωB97M-V": {"on_each_member's_sign": {"agree": 3, "disagree": 0}, "on_each_pair's_order": {"agree": 3, "disagree": 0}, "mean_difference": 1.5, "mean_absolute_difference_as_percent_of_the_mean_size": 3.2, "mean_absolute_difference_in_changes_between_members_as_percent_of_their_mean_size": 32.7}, "r²SCAN-D4 against ωB97M-V": {"on_each_member's_sign": {"agree": 3, "disagree": 0}, "on_each_pair's_order": {"agree": 3, "disagree": 0}, "mean_difference": 3.8, "mean_absolute_difference_as_percent_of_the_mean_size": 6.2, "mean_absolute_difference_in_changes_between_members_as_percent_of_their_mean_size": 37.2}, "LC-ωPBE-D3(BJ) against ωB97M-V": {"on_each_member's_sign": {"agree": 3, "disagree": 0}, "on_each_pair's_order": {"agree": 3, "disagree": 0}, "mean_difference": 18.2, "mean_absolute_difference_as_percent_of_the_mean_size": 29.7, "mean_absolute_difference_in_changes_between_members_as_percent_of_their_mean_size": 64.6}, "ωB97M-V in C-PCM against ωB97M-V": {"on_each_member's_sign": {"agree": 3, "disagree": 0}, "on_each_pair's_order": {"agree": 3, "disagree": 0}, "mean_difference": -4.53, "mean_absolute_difference_as_percent_of_the_mean_size": 7.4, "mean_absolute_difference_in_changes_between_members_as_percent_of_their_mean_size": 43.4}}}]}